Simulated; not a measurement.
{"material": "amorphous Si₄₆Y₂₈Al₂₆ oxynitride with 12% N", "family": "silicate, aluminate and oxynitride glasses", "design": {"Al": 26, "Mg": 0, "Sr": 0, "La": 0, "Y": 28, "Sc": 0, "Ta": 0, "Ti": 0, "nitrogen": 12}, "nominal_atomic_percent": {"Si": 17.48, "Y": 10.64, "Al": 9.88, "O": 54.57, "N": 7.44}, "method": "One small cell of this glass, which a learned potential quenched from the melt. r²SCAN in the DFT code relaxed the atoms without spin, in a cell whose volume the potential had set, and HSE06 was run on the result. A gap lies between a cell's highest filled and lowest empty levels at Γ, so tail and defect states count. The formation energy is from the elements' crystals and O₂ and N₂ molecules, with no correction. The quench is many orders of magnitude faster than any real melt's, and the glass has no hydrogen or pores, so a deposited film may be denser or lighter. This composition may crystallise, unmix or lose nitrogen when it is really melted.", "check_against_measurements": "None of these values has been checked against measurements.", "atoms_in_the_cell": {"Al": 8, "N": 6, "O": 43, "Si": 14, "Y": 8}, "shows_crystalline_order": false, "formation_energy_ev_per_atom": -2.973, "r2scan_gap_ev": 4.127, "hse06_gap_ev": 5.07, "relaxation": {"converged": true, "steps": 19, "energy_change_ev": -0.113, "largest_force_left_ev_per_angstrom": 0.015}, "structure_from_the_learned_potential": {"cubic_cell_side_angstrom": 10.083, "positions_angstrom": {"Al": [[4.917, 5.858, 1.274], [7.399, 1.097, 3.039], [0.738, 0.362, 0.157], [1.731, 6.599, 6.618], [8.436, 2.186, 7.082], [2.495, 8.666, 8.572], [7.445, 4.81, 6.737], [0.991, 0.875, 7.116]], "N": [[4.07, 4.951, 9.978], [8.552, 3.587, 5.907], [5.861, 3.994, 7.624], [5.384, 6.727, 8.154], [0.322, 4.403, 9.04], [0.659, 7.266, 2.386]], "O": [[6.882, 1.429, 6.793], [5.781, 5.527, 2.894], [2.392, 8.84, 3.858], [9.484, 6.544, 0.119], [2.65, 3.014, 9.092], [0.419, 6.835, 7.745], [4.108, 9.043, 9.096], [6.417, 5.151, 0.232], [9.941, 9.092, 4.402], [6.894, 8.829, 9.482], [7.625, 0.545, 1.324], [1.745, 7.931, 10.052], [2.672, 8.072, 6.937], [1.614, 0.109, 1.626], [5.486, 1.708, 9.009], [0.264, 1.973, 0.206], [1.447, 0.035, 8.608], [3.584, 6.466, 2.59], [1.988, 0.679, 5.714], [9.245, 4.727, 3.472], [3.512, 4.597, 4.278], [0.905, 3.124, 4.357], [4.625, 0.055, 2.123], [5.054, 7.502, 0.713], [8.531, 3.754, 0.955], [1.999, 4.049, 1.438], [6.865, 10.037, 4.17], [2.259, 4.914, 7.068], [4.556, 6.822, 5.17], [9.377, 0.705, 6.819], [3.471, 1.665, 3.771], [6.932, 6.263, 5.878], [4.118, 2.545, 1.221], [8.346, 2.582, 8.801], [5.789, 8.692, 6.423], [4.371, 1.709, 6.535], [8.177, 5.588, 8.118], [9.519, 9.108, 0.368], [7.735, 7.873, 1.762], [6.054, 2.22, 2.692], [1.166, 2.621, 7.153], [1.224, 6.691, 4.918], [8.874, 1.953, 3.631]], "Si": [[9.301, 3.386, 4.412], [1.614, 3.826, 8.139], [3.159, 3.638, 0.427], [4.46, 5.83, 3.855], [7.802, 9.099, 0.759], [5.652, 7.067, 6.448], [9.458, 3.206, 9.845], [5.601, 2.215, 7.499], [0.95, 7.992, 3.915], [4.513, 1.595, 2.518], [5.413, 5.127, 8.887], [9.623, 5.878, 8.672], [0.34, 7.696, 0.806], [5.404, 8.085, 9.301]], "Y": [[3.245, 8.606, 1.708], [1.451, 5.104, 3.141], [7.998, 5.729, 1.93], [6.574, 2.638, 0.41], [1.075, 0.856, 3.637], [7.836, 9.489, 5.834], [3.883, 9.657, 5.471], [2.886, 2.954, 5.572]]}}, "structure_relaxed_by_dft": {"cubic_cell_side_angstrom": 10.083, "positions_angstrom": {"Al": [[4.913, 5.819, 1.289], [7.321, 1.149, 3.08], [0.778, 0.362, 0.139], [1.689, 6.581, 6.638], [8.519, 2.183, 7.063], [2.528, 8.653, 8.579], [7.471, 4.861, 6.758], [1.05, 0.821, 7.056]], "N": [[4.096, 4.89, 9.978], [8.576, 3.634, 5.929], [5.914, 4.013, 7.617], [5.396, 6.761, 8.178], [0.29, 4.373, 9.042], [0.729, 7.301, 2.389]], "O": [[6.953, 1.446, 6.765], [5.768, 5.465, 2.909], [2.412, 8.874, 3.856], [9.494, 6.525, 0.157], [2.618, 2.987, 9.052], [0.332, 6.803, 7.721], [4.109, 9.05, 9.21], [6.427, 5.179, 0.247], [9.935, 9.112, 4.377], [6.879, 8.839, 9.56], [7.588, 0.518, 1.403], [1.74, 7.921, 10.046], [2.677, 7.956, 7.022], [1.67, 0.123, 1.601], [5.479, 1.695, 8.923], [0.233, 1.946, 0.253], [1.467, 0.023, 8.588], [3.579, 6.445, 2.596], [2.096, 0.702, 5.672], [9.219, 4.731, 3.452], [3.477, 4.596, 4.282], [0.871, 3.125, 4.352], [4.579, 0.005, 2.432], [5.073, 7.478, 0.763], [8.499, 3.732, 0.951], [2.037, 4.011, 1.447], [6.668, 0.082, 4.259], [2.196, 4.873, 7.05], [4.609, 6.757, 5.182], [9.423, 0.68, 6.738], [3.418, 1.788, 3.723], [7.0, 6.374, 5.946], [4.054, 2.388, 1.103], [8.351, 2.539, 8.794], [5.755, 8.73, 6.369], [4.475, 1.795, 6.394], [8.124, 5.57, 8.214], [9.527, 9.113, 0.396], [7.764, 7.88, 1.844], [5.99, 2.243, 2.62], [1.113, 2.579, 7.15], [1.22, 6.711, 4.919], [8.812, 1.955, 3.674]], "Si": [[9.28, 3.404, 4.416], [1.561, 3.793, 8.126], [3.152, 3.591, 0.383], [4.447, 5.807, 3.862], [7.817, 9.088, 0.821], [5.652, 7.109, 6.464], [9.438, 3.175, 9.854], [5.662, 2.241, 7.433], [0.979, 8.015, 3.932], [4.455, 1.613, 2.483], [5.447, 5.134, 8.884], [9.588, 5.854, 8.705], [0.351, 7.694, 0.816], [5.405, 8.079, 9.358]], "Y": [[3.223, 8.571, 1.715], [1.458, 5.103, 3.123], [7.959, 5.704, 1.913], [6.557, 2.607, 0.337], [1.079, 0.877, 3.613], [7.828, 9.49, 5.805], [4.181, 9.913, 5.098], [2.839, 2.982, 5.589]]}}, "run_times": ["a learned potential's quench at 7 K/ps in LAMMPS, 4 melts to a run, 4 runs (400 atoms): 3,305 to 3,688 s each on 4 vCPUs (Intel Xeon).", "a learned potential's quench of 6 small cells in LAMMPS (79 atoms): 219 s on 4 vCPUs (AMD EPYC).", "r²SCAN relaxation, 6 runs (79 atoms): 23 to 87 s each on 16 vCPUs (Intel Xeon).", "r²SCAN single point, 6 runs (79 atoms): 8 to 18 s each on 16 vCPUs (Intel Xeon).", "HSE06 single point, 6 runs (79 atoms): 17 to 30 s each on 16 vCPUs (Intel Xeon)."]}